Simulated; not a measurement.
{"formula": "Ca3P4", "space_group": "Fdd2", "property": "lattice thermal conductivity", "of": {"temperature_K": 300}, "method": {"name": "the phonons' Boltzmann equation with three-phonon, four-phonon and isotope scattering, and wave-like tunnelling between branches, on forces from r²SCAN", "program": "The DFT code, phono3py 4.13 and FourPhonon 1.3, with our own scripts for the force constants", "known_error": "In our test of r²SCAN near 300 K on 44 crystals that are bonded in three dimensions, it lay typically 13% above single crystals' measured values and 50% above polycrystals', and one in ten was off by a factor of 2."}, "notes": ["The conductivity is a mean over directions, for the perfect lattice as it is at 0 K, whether or not that survives to this temperature.", "The force constants were fitted to the forces in 100 randomly displaced supercells, with Born charges found by perturbation theory with r²SCAN.", "The strongest bonds set the cubic forces' share, which says little of a loosely held atom.", "The carriers' medians are weighted by the heat that each mode carries, and that of the free path needn't be the product of the other two. These medians follow whichever modes still carry the heat, so more scattering can raise them.", "Branches are counted from the lowest at each wavevector.", "The phonons' mesh has 540 wavevectors, and a listed mode's share of the heat is that of all its equivalent wavevectors together. The modes nearest Γ also stand for the longer waves that the mesh misses, so their shares, and those of the lowest frequencies, depend on the mesh.", "Tunnelling between branches is in the conductivity, and is left out of the shares of the heat and of the medians.", "An element's sites are numbered in the order in which the structure lists them.", "Wavevectors q are in the reciprocal axes of the conventional cell."], "values": {"conductivity_W_per_m_K": 3.5, "conductivity_by_axis_W_per_m_K": {"a": 3.6, "b": 3.2, "c": 3.7}, "isotopically_pure_conductivity_W_per_m_K": 3.5, "conductivity_in_100_nm_grains_W_per_m_K": 2.5, "conductivity_by_axis_within_one_100_nm_grain_W_per_m_K": {"a": 2.5, "b": 2.3, "c": 2.6}, "frequency_below_which_heat_is_carried_in_100_nm_grains_cm-1": {"50%": 76, "90%": 156}, "percent_of_heat_by_the_lowest_three_branches_in_100_nm_grains": 72, "lattice_thermal_diffusivity_mm2_per_s": 2.1, "isochoric_heat_capacity_MJ_per_m3_K": 1.68, "heat_carriers": {"median_free_path_nm": 30, "median_speed_km_per_s": 3.4, "median_lifetime_ps": 8.3, "percent_of_heat_capacity_that_carries_half_the_heat": 0.87}, "frequency_below_which_heat_is_carried_cm-1": {"50%": 65, "90%": 132}, "percent_of_heat_by_frequency_cm-1": {"0 to 40": 23, "40 to 60": 24, "60 to 80": 18, "80 to 100": 15, "100 to 120": 7, "120 to 140": 4, "140 to 160": 2, "160 to 180": 2, "180 to 200": 2, "over 200": 3}, "percent_of_heat_by_branch": {"1": 25, "2": 26, "3": 28, "4": 4, "5": 3, "6": 2, "7 to 42": 12}, "modes_that_carry_the_most_heat": [{"branch": 3, "at": "q = (1/5, 0, 0)", "equivalent_wavevectors": 2, "frequency_cm-1": 30, "speed_km_per_s": 6.1, "lifetime_ps": 46, "percent_of_heat": 3.3}, {"branch": 3, "at": "q = (1/5, 1/3, 1/9)", "equivalent_wavevectors": 8, "frequency_cm-1": 65, "speed_km_per_s": 5.7, "lifetime_ps": 11, "percent_of_heat": 3.1}, {"branch": 3, "at": "q = (0, 1/3, 1/9)", "equivalent_wavevectors": 4, "frequency_cm-1": 59, "speed_km_per_s": 5.9, "lifetime_ps": 16, "percent_of_heat": 2.8}, {"branch": 2, "at": "q = (0, 0, 1/9)", "equivalent_wavevectors": 2, "frequency_cm-1": 25, "speed_km_per_s": 3.7, "lifetime_ps": 58, "percent_of_heat": 2.5}, {"branch": 1, "at": "q = (0, 1/3, 0)", "equivalent_wavevectors": 2, "frequency_cm-1": 25, "speed_km_per_s": 3.6, "lifetime_ps": 54, "percent_of_heat": 2.2}, {"branch": 1, "at": "q = (1/5, 1/3, 0)", "equivalent_wavevectors": 4, "frequency_cm-1": 30, "speed_km_per_s": 3.5, "lifetime_ps": 28, "percent_of_heat": 1.6}, {"branch": 3, "at": "q = (0, 1/3, 0)", "equivalent_wavevectors": 2, "frequency_cm-1": 41, "speed_km_per_s": 6.0, "lifetime_ps": 15, "percent_of_heat": 1.6}, {"branch": 3, "at": "q = (1/5, 0, 1/9)", "equivalent_wavevectors": 4, "frequency_cm-1": 49, "speed_km_per_s": 5.8, "lifetime_ps": 10, "percent_of_heat": 1.6}], "heat_capacity_weighted_anharmonic_linewidth_percent_of_frequency": 1.6, "cubic_forces_at_classical_thermal_displacements_percent_of_harmonic": 20, "four_phonon_percent_of_heat_carrying_phonons_scattering": 5, "tunnelling_percent_of_conductivity": 7}, "structure": {"cell": {"a": 13.7, "b": 16.463, "c": 5.55}, "sites": [["Ca", "8a", 0, 0, 0], ["Ca", "16b", 0, 0.168, 0.481], ["P", "16b", 0.0833, 0.4991, -0.0003], ["P", "16b", 0.088, 0.3283, 0.4908]], "relaxed_in": "r²SCAN", "starting_structure": "a guess, made by putting other elements into another crystal's structure, and relaxing or resizing it with learned potentials"}, "ground_state": {"method": "r²SCAN", "program": "dft", "energy_above_hull_meV_per_atom": 25, "magnetic_order": "none"}, "notes_on_the_results": {"notes": ["The conductivity would be 5% higher without four-phonon scattering, and 3% higher in the relaxation-time approximation.", "Our own correction for the longest sound waves, which phono3py's mesh samples poorly, gives 12% of the conductivity.", "The grains' walls are taken to scatter every phonon. The conductivity in grains includes 0.24 W/(m K) of tunnelling, which was calculated again with the walls' scattering added to the modes' widths. The values by axis within one grain include tunnelling.", "Tunnelling isn't calculated again for the mean values without four-phonon scattering and with one isotope of each element, but is held at 0.24 W/(m K).", "By the fitted force constants, the lowest optical mode at Γ is 107 cm⁻¹, moving the atoms mostly along c, with 53% of its kinetic energy on Ca (41% on Ca2 and 12% on Ca1) and 47% on P (27% on P2 and 21% on P1); and the lowest mode of the waves that double the cell, at the zone-boundary point q = (0, 1, 0), is 68 cm⁻¹, with 55% of its kinetic energy on P (31% on P1 and 24% on P2) and 45% on Ca (30% on Ca2 and 15% on Ca1). A mode can be low because its atoms are heavy, so these shares needn't show which atom is held most loosely.", "A separate calculation of its harmonic spectrum, by frozen waves, found no imaginary mode at its own wavevectors.", "The remaining notes are on the crystal's structure and ground state.", "At its size, the gap in r²SCAN is typically 20 to 40% too narrow, by our tests, and can be under half the real one."]}, "run_times": {"this_property": ["Drawing of randomly displaced supercells: 2 s on 4 vCPUs (AMD EPYC).", "r²SCAN single point, 102 runs: from 6 s (56 atoms, 6 k-points) to 24 s (42 atoms, 3×3×3 k-mesh) on 16 vCPUs (AMD EPYC), summing to 21 min.", "r²SCAN single point, 2 runs (42 atoms, 6 k-points): 20 to 22 s each on 4 vCPUs (AMD EPYC).", "r²SCAN DFPT permittivity and Born charges with their ground state (14 atoms, 81 k-points, further k-points of its own for the field's response): 51 s on 16 vCPUs (AMD EPYC).", "phono3py and FourPhonon, phonon Boltzmann transport with three-phonon scattering and randomly sampled four-phonon processes, after a fit of force constants to given forces (14 atoms, 540 three-phonon q-points): 3.4 min on 16 vCPUs (AMD EPYC).", "Together these used 6.8 vCPU-hours."]}}